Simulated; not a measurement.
{"formula": "La2H4Po", "space_group": "R-3m", "property": "band gap", "method": {"name": "HSE06, without phonons or spin–orbit coupling, but for the values that name the coupling", "program": "dft", "known_error": "We have no test against measurement on compounds of Po or At, and in our tests on 56 of Tl, Pb or Bi, HSE06 without spin–orbit coupling missed the measured gap by 0.5 eV on average, and was usually too wide."}, "notes": ["HSE06's band edges were sought on its k-mesh, at points where the ground state's bands lie at or near their edges, and where its own levels pointed to a narrower gap. So a place that symmetry doesn't fix is usually taken from those bands, and is only rough.", "The change that spin–orbit coupling makes to the gap is from HSE06 made self-consistent with it.", "In our tests on 16 gaps under 4 eV, HSE06 with the coupling was 0.2 eV narrower than measured on average, and it can be 1 eV narrower in an ionic crystal.", "Coordinates of k are in the reciprocal axes of the conventional cell.", "The remaining notes are on the crystal's structure and ground state.", "Nearly all the compounds of Po from which the hull is built are copies of like elements' compounds, so a missing competing phase is likelier than usual."], "values": {"band_gap_eV": 2.13, "gap_type": "indirect", "valence_top_at": "near k = (0.03, 0.01, 1.5)", "conduction_bottom_at": "near k = (0.2, 0.2, 0)", "least_direct_gap_eV": 2.43, "least_direct_gap_at": "zone-boundary point k = (0, 0, 1.5)", "band_gap_with_spin_orbit_eV": 1.55, "least_direct_gap_with_spin_orbit_eV": 1.75}, "structure": {"cell": {"a": 4.146, "c": 24.352}, "sites": [["La", "6c", 0, 0, 0.2371], ["H", "6c", 0, 0, 0.1369], ["H", "6c", 0, 0, 0.4361], ["Po", "3a", 0, 0, 0]], "relaxed_in": "r²SCAN", "starting_structure": "a guess, made by putting other elements into another crystal's structure, with its cell estimated from like compounds, by learned potentials and a fit to DFT's volumes"}, "ground_state": {"method": "r²SCAN", "program": "dft", "energy_above_hull_meV_per_atom": 2, "band_gap_eV": 1.84, "band_gap_with_spin_orbit_eV": 1.31, "magnetic_order": "none"}, "run_times": {"this_property": ["HSE06 single point with band energies, 2 runs (7 atoms): 12 s (32 k-points, bands at 3 k-points) and 16 s (100 k-points, bands at 4 k-points) on 16 vCPUs (Intel Xeon).", "HSE06+SOC single point with band energies (7 atoms, 32 k-points, bands at 3 k-points): 81 s on 16 vCPUs (Intel Xeon).", "Together these used 29 vCPU-minutes."]}}